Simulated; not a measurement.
{"series": "Adsorption of SiCl4 on monoclinic ZrO₂(-111)", "what_changes": "how the surface is ended", "about": "These values are gathered from the members' own records, and the series may have further members that aren't given here. A pair of members is compared in the methods that have both. The methods disagree on it if two put it in opposite orders, each by more than any stated margin, and it's otherwise too close to tell if one is within that margin. Signs are counted likewise. A percentage is null where the mean size is within the margin. Agreement between methods doesn't show that they're right.", "quantities": [{"quantity": "adsorption energy, in eV", "methods_and_checks": ["Plane-wave PAW DFT, with one adsorbate in a periodic slab's cell. A learned potential proposed the poses, r²SCAN+rVV10 relaxed the best, and the other functionals took its lowest structure, which they relaxed again on metals and left as it was elsewhere, so another form may be lower in them. Each value is for the lowest structure found in which the adsorbate stays whole, counted from the clean slab and the free adsorbate, and is negative for binding. A member that reacted in every start, or in effect in its lowest structure, is missing. Reactions weren't searched for and no barrier was calculated, so a member with no remark on a lower product may be only metastable too. Members can also differ in their cell, as each one's coverage shows, and unlike surfaces in their slab's thickness and in how fully they're ended."], "members": [{"member": "bare monoclinic ZrO₂(-111)", "note": "0.8 per nm²; Si bonded to the surface's O at 1.68 Å; the search also met a lower product of a reaction, at -2.92 eV in r²SCAN+rVV10; its class is unchecked against measurements", "r²SCAN+rVV10": -1.73, "rev-vdW-DF2": -1.43, "RPBE-D3": -1.14, "HSE06-D3": -2.04, "ωB97M-V": -1.87}, {"member": "fluorinated monoclinic ZrO₂(-111), with 18.0 F per nm²", "note": "0.8 per nm²; no bond to the surface; counted from a metastable form of the clean slab; its class is unchecked against measurements", "r²SCAN+rVV10": -0.46, "rev-vdW-DF2": -0.35, "RPBE-D3": -0.37, "HSE06-D3": -0.59, "ωB97M-V": -0.5}, {"member": "hydroxylated monoclinic ZrO₂(-111), with 4.5 bridging OH per nm²", "note": "0.8 per nm²; Cl bonded to the surface's Zr at 2.67 Å, hydrogen-bonded, with 1 Si–Cl bond much stretched, with 1 Zr–O bond of the slab opened; its class is unchecked against measurements; its own record has a doubt", "r²SCAN+rVV10": -2.27, "rev-vdW-DF2": -1.88, "RPBE-D3": -1.59, "HSE06-D3": -2.68, "ωB97M-V": -2.42}, {"member": "hydroxylated monoclinic ZrO₂(-111), with 2.3 terminal OH, 2.3 bridging OH and 2.3 H₂O per nm²", "note": "0.8 per nm²; Cl bonded to the surface's Zr at 2.65 Å, hydrogen-bonded, with 1 O–H bond of the slab opened; the search also met a lower product of a reaction, at -2.37 eV in r²SCAN+rVV10; its class is unchecked against measurements", "r²SCAN+rVV10": -1.54, "rev-vdW-DF2": -1.13, "RPBE-D3": -0.8, "HSE06-D3": -1.72, "ωB97M-V": -1.68}], "agreement": {"margin": 0.05, "all methods": {"on_each_member's_sign": {"agree": 4, "disagree": 0}, "on_each_pair's_order": {"agree": 6, "disagree": 0}}, "rev-vdW-DF2 against r²SCAN+rVV10": {"on_each_member's_sign": {"agree": 4, "disagree": 0}, "on_each_pair's_order": {"agree": 6, "disagree": 0}, "mean_difference": 0.303, "mean_absolute_difference_as_percent_of_the_mean_size": 20.2, "mean_absolute_difference_in_changes_between_members_as_percent_of_their_mean_size": 17.6}, "RPBE-D3 against r²SCAN+rVV10": {"on_each_member's_sign": {"agree": 4, "disagree": 0}, "on_each_pair's_order": {"agree": 6, "disagree": 0}, "mean_difference": 0.525, "mean_absolute_difference_as_percent_of_the_mean_size": 35.0, "mean_absolute_difference_in_changes_between_members_as_percent_of_their_mean_size": 36.3}, "HSE06-D3 against r²SCAN+rVV10": {"on_each_member's_sign": {"agree": 4, "disagree": 0}, "on_each_pair's_order": {"agree": 6, "disagree": 0}, "mean_difference": -0.258, "mean_absolute_difference_as_percent_of_the_mean_size": 17.2, "mean_absolute_difference_in_changes_between_members_as_percent_of_their_mean_size": 17.3}, "ωB97M-V against r²SCAN+rVV10": {"on_each_member's_sign": {"agree": 4, "disagree": 0}, "on_each_pair's_order": {"agree": 6, "disagree": 0}, "mean_difference": -0.117, "mean_absolute_difference_as_percent_of_the_mean_size": 7.8, "mean_absolute_difference_in_changes_between_members_as_percent_of_their_mean_size": 5.9}}}]}